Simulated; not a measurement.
{"formula": "VW4Si10", "space_group": "I4/mmm", "property": "magnetic ground state among collinear orders", "method": {"name": "r²SCAN", "program": "dft", "known_error": "On metals of V to Ni other than oxides and halides in our tests, it told rightly whether a magnet has a net moment or is an antiferromagnet in 82 of 96, made strong magnets' net moments 14% too large on average, and gave moments to 13 of 22 that have no magnetic order. Its competing phases and elements may have used any of our builds. Put on one zero, their energies agreed within 0.13 meV per atom in nine of ten, but about one magnetic run in fifty ended in another state."}, "notes": ["The values leave out spin–orbit coupling."], "structure": {"cell": {"a": 3.193, "c": 38.979}, "sites": [["V", "2a", 0, 0, 0], ["W", "4e", 0, 0, 0.1998], ["W", "4e", 0, 0, 0.4004], ["Si", "4e", 0, 0, 0.0651], ["Si", "4e", 0, 0, 0.1323], ["Si", "4e", 0, 0, 0.267], ["Si", "4e", 0, 0, 0.3336], ["Si", "4e", 0, 0, 0.4684]], "relaxed_in": "r²SCAN", "starting_structure": "a guess, made by putting other elements into another crystal's structure, and relaxing or resizing it with learned potentials"}, "values": {"magnetic_order": "none", "kind_of_order_is_decided_in_this_method": true, "net_moment_μB_per_formula_unit": 0.0}, "ground_state": {"method": "r²SCAN", "program": "dft", "energy_above_hull_meV_per_atom": 10}, "notes_on_the_results": {"notes": ["No lower state came from starting with parallel or opposed spins."]}}